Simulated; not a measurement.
{"formula": "Ti4Pd2N", "space_group": "Fd-3m", "property": "orbital make-up of the electronic states", "method": {"name": "r²SCAN, with Löwdin's projections of the states", "program": "our DFT code", "known_error": "In our tests on 61 crystals, our DFT code and VASP agreed within 0.05 eV on a centre and 1 point on a share nine times in ten, but another choice of orbitals often changes a share by 10 to 60% of itself, and typically moves a centre by 0.1 eV, or by 0.3 for an early metal's d and 0.7 for a metal's p."}, "notes": ["Our DFT code projects the states on free atoms' orbitals, made orthogonal by Löwdin's method, and our own script averages over energy, so counts and shares are approximate.", "A shell's centre is the mean energy of the middle 80% of its filled states, over all its element's atoms, and its marks are the means around their 10% and 90% points. Its count includes its share of the bonds, so a formally empty shell has one too.", "What a shell has below the lowest energy that is counted, as in the 2s bands of N, O and F, is left out, so its count can be short.", "Energies are from the Fermi level, and states are counted down to −12 eV. A shell may have gaps between its marks, so its centre is a mean and needn't be a level. Weight in a distant band can pull a mark far out, and the centre too.", "Densities of states are of both spins, and are converged to about 5%, except beside narrow peaks and in dips. Those at the Fermi level are averaged over about 0.1 eV, so beside a steep edge they take in its tail.", "The rest of the states lies in shells that aren't named, such as most elements' outer s, or in no orbital, as between the atoms. Most metals' empty p shells aren't projected on, so their neighbours' counts and shares take in part of that weight."], "caution": "The crystal's structure or ground state is in some doubt; see the notes after the results.", "values": {"filled_shells": {"Ti 3d": {"electrons_per_atom": 2.8, "centre_eV": -2.05, "lower_mark_eV": -5.1, "upper_mark_eV": -0.2}, "Pd 4d": {"electrons_per_atom": 9.1, "centre_eV": -4.17, "lower_mark_eV": -5.2, "upper_mark_eV": -2.9}, "N 2p": {"electrons_per_atom": 4.2, "centre_eV": -4.86, "lower_mark_eV": -6.1, "upper_mark_eV": -3.1}}, "states_at_the_fermi_level_per_eV_per_atom": 0.89, "mean_states_per_eV_per_atom_in_ranges_from_the_fermi_level": {"−1.5 to 0 eV": 0.72, "−0.3 to 0 eV": 0.84, "0 to 0.3 eV": 0.87, "0 to 1.5 eV": 0.83}, "shares_at_the_fermi_level_percent": {"Ti 3d": 79, "Pd 4d": 9, "the rest": 11}, "states_at_the_fermi_level_per_eV_per_atom_of_its_element": {"Ti 3d": 1.24, "Pd 4d": 0.28, "N 2p": 0.03}}, "structure": {"origin_choice": 2, "cell": {"a": 11.654}, "sites": [["Ti", "16c", 0, 0, 0], ["Ti", "48f", 0.4467, 0.125, 0.125], ["Pd", "32e", 0.2134, 0.2134, 0.2134], ["N", "16d", 0.5, 0.5, 0.5]], "relaxed_in": "r²SCAN", "starting_structure": "a guess, made by putting other elements into another crystal's structure, and relaxing or resizing it with learned potentials"}, "ground_state": {"method": "r²SCAN", "program": "our DFT code", "energy_above_hull_meV_per_atom": 15, "magnetic_order": "ferromagnetic", "kind_of_order_is_decided_in_this_method": false}, "notes_on_the_results": {"notes": ["Within 1.5 eV of the Fermi level the density of states, per eV and atom and averaged over about 0.1 eV, is highest (1.18) at the upper end of that range. Within 1.5 eV of the Fermi level it is lowest (0.41) at the lower end of that range.", "The remaining notes are on the crystal's structure and ground state.", "The magnetic order is undecided, since the lowest states are too close to rank with confidence. DFT often gives a metal weak moments that the real one lacks, so this one's may not be real."]}, "run_times": {"this_property": ["Our DFT code, r²SCAN single point with density of states (28 atoms, 6×6×6 k-mesh, 10×10×10 k-mesh for the density of states, spin-polarised): 2.0 min on 16 vCPUs (Intel Xeon)."]}}